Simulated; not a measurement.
{"material": "P2₁2₁2₁ BaSiO₃(001) on P-6m2 InSe(0001)", "family": "junctions of semiconductors and insulators", "design": {"substrate": "InSe P-6m2", "film": "BaSiO3", "fit": 1}, "method": "One abrupt interface between two stoichiometric slabs in vacuum, at 0 K, with the film strained to the substrate. Indices are on the axes of each space group's standard setting. Each crystal was relaxed beforehand in r²SCAN+rVV10 in VASP. The learned potential PET-MAD ranked its faces and endings, and with D3 chose the arrangement, and but for magnetic metals and some other magnets set the film's thinning and inner displacements and each slab's far face, which DFT holds as they are. r²SCAN+rVV10 in our DFT code (PAW, 480 eV, dipole correction) relaxed up to 6 Å on each side of the interface, and the same atoms of each slab alone, for up to three pairs of endings. The values are those of the pair with the highest work of separation less the cost of its two cuts, which is the potential's less what the bare slabs gain in DFT. Band edges are those of the unstrained bulk crystals in HSE06, plus any spin–orbit shift from r²SCAN in VASP, lined up by the atoms' potentials in each slab's middle, and followed to the interface along any field there.", "check_against_measurements": {"summary": "The valence offsets were compared with published measurements on 103 pairs, whatever face was measured, and the conduction offsets on 40, many of them derived from measured gaps. They were 0.91 and 0.93 eV off (root mean square). Half of the valence offsets were within 0.38 eV, but 19 missed by over 1 eV, and the worst by 3.9 eV. Sorted afterwards, those with a face that is said to be made neutral by a partly filled plane, or with a warning of a field, did no better than predicting no change, and those with a gap of over 6 eV were about 1.2 eV off. The work and the dipole are unchecked. About a fifth of the library was added after this comparison: most of its magnets, ordered alloys and semimetals, every crystal of over 24 atoms, and those with Pr, Nd or a noble gas.", "properties": {"valence offset": {"bar": "missed, with a mean error in a change of 0.92 eV, against a bar of 0.35 and 1.76 for predicting no change", "least_change_taken_as_resolved": "0.95 eV"}, "conduction offset": {"bar": "missed, with a mean error in a change of 0.70 eV, against a bar of 0.35 and 1.42 for predicting no change", "least_change_taken_as_resolved": "0.95 eV"}}}, "warnings": ["Nothing tests how far the two crystals would react in time, or whether this interface could be grown. Other faces, endings or oxygen contents can give very different values."], "substrate": {"formula": "InSe", "space_group": "P-6m2", "lattice_lengths_A": [4.026, 4.026, 16.891], "face": "(0001)", "cells_in_the_ending": 1, "outer_planes_before_relaxing": "Se, In at 1.3 Å", "on_the_relaxed_bare_face": "each element's outermost atom lies at a depth of 0.0 Å for Se and 1.3 Å for In", "hse06_gap_eV": 1.1, "r2scan_rvv10_gap_without_spin_orbit_coupling_eV": 0.79, "spin_orbit_coupling_included": true, "bare_ionisation_energy_eV": 5.66, "bare_electron_affinity_eV": 4.56}, "film": {"formula": "BaSiO3", "space_group": "P2_12_12_1", "lattice_lengths_A": [4.569, 5.577, 12.419], "face": "(001)", "cells_in_the_ending": 1, "outer_planes_before_relaxing": "O, Ba at 0.3 Å, SiO at 1.0 Å, O at 1.5 Å", "on_the_relaxed_bare_face": "each element's outermost atom lies at a depth of 0.0 Å for O, 0.3 Å for Ba and 1.2 Å for Si", "note": "The lattice lengths are the unstrained crystal's, and the bare levels the strained film's.", "hse06_gap_eV": 6.46, "r2scan_rvv10_gap_without_spin_orbit_coupling_eV": 5.34, "spin_orbit_coupling_included": true, "bare_ionisation_energy_eV": 6.22, "bare_electron_affinity_eV": -0.24}, "fit": "4 cells of BaSiO₃(001) on 7 of InSe(0001), with [210] along [5-4-10], in 98.3 Å² and 232 atoms; the film is strained by +0.9% and −4.5% in the plane and +1.9% along its normal", "values": {"valence_offset_eV": -0.98, "conduction_offset_eV": 4.38, "work_of_separation_J_per_m2": 0.29, "shortest_distance_across_A": 3.19, "interface_dipole_eV": -0.42, "alignment": "straddling (type I), with the lower conduction edge in InSe and the higher valence edge in InSe"}, "standard_errors": {}, "definitions": {"valence_offset_eV": "The film's valence edge less the substrate's.", "conduction_offset_eV": "The film's conduction edge less the substrate's.", "work_of_separation_J_per_m2": "The energy to part the interface into two relaxed slabs, with the film still strained.", "shortest_distance_across_A": "The shortest distance between an atom of the substrate and one of the film.", "interface_dipole_eV": "How far joining raises the film's levels against the substrate's, from where a common vacuum level puts them."}, "search": ["the learned potential PET-MAD, with D3's dispersion, relaxed 32 placings, and has a work of separation of 0.35 J/m² for this one", "InSe ends, before relaxing and in one cell of its face, in Se, In at 1.3 Å", "BaSiO₃ ends, before relaxing and in one cell of its face, in O, Ba at 0.3 Å, SiO at 1.0 Å, O at 1.5 Å", "BaSiO₃ is chiral, and the search may have laid it in either hand"], "other_endings": [], "bonding": "shortest distance across 3.19 Å (O–Se, the film's atom first); contacts within 1.17 times their covalent radii and 0.7 Å of both atoms' shortest: Ba–Se 6.1 per nm² at 3.48–3.84 Å", "structure": {"cell_A": [[-2.013, 10.46, 0.0], [-8.052, -6.973, 0.0], [0.0, 0.0, 64.0]], "symbols": "Se In In Se Se In In Se Se In In Se Se In In Se Se In In Se Se In In Se Se In In Se Se In In Se Se In In Se Se In In Se Se In In Se Se In In Se Se In In Se Se In In Se Se In In Se Se In In Se Se In In Se Se In In Se Se In In Se Se In In Se Se In In Se Se In In Se Se In In Se Se In In Se Se In In Se Se In In Se Se In In Se Se In In Se O Ba O Si O O Si O Ba O O Ba O Si O O Si O Ba O O Ba O Si O O Si O Ba O O Ba O Si O O Si O Ba O O Ba O Si O O Si O Ba O O Ba O Si O O Si O Ba O O Ba O Si O O Si O Ba O O Ba O Si O O Si O Ba O O Ba O Si O O Si O Ba O O Ba O Si O O Si O Ba O O Ba O Si O O Si O Ba O O Ba O Si O O Si O Ba O", "substrate_atoms": 112, "positions_from_the_learned_potential_A": [[-6.03, -3.48, 6.87], [-6.03, -1.16, 8.14], [-6.04, -1.16, 10.93], [-6.04, -3.49, 12.2], [-4.03, -2.32, 15.32], [-6.04, -3.49, 16.59], [-6.04, -3.49, 19.38], [-4.03, -2.32, 20.65], [-6.04, -3.49, 23.77], [-6.04, -1.16, 25.03], [-6.04, -1.16, 27.82], [-6.04, -3.49, 29.09], [-4.03, -2.32, 32.21], [-6.04, -3.49, 33.46], [-6.06, -3.51, 36.25], [-4.03, -2.31, 37.44], [-8.05, 0.01, 6.87], [-8.05, 2.33, 8.14], [-8.05, 2.32, 10.93], [-8.05, -0.0, 12.2], [-6.04, 1.16, 15.32], [-8.05, -0.0, 16.59], [-8.05, -0.0, 19.38], [-6.04, 1.16, 20.65], [-8.05, -0.0, 23.77], [-8.05, 2.32, 25.03], [-8.05, 2.32, 27.82], [-8.05, -0.0, 29.09], [-6.04, 1.16, 32.21], [-8.06, -0.01, 33.48], [-8.06, -0.03, 36.29], [-6.01, 1.18, 37.47], [-4.02, 0.01, 6.87], [-4.02, 2.33, 8.14], [-4.03, 2.32, 10.93], [-4.03, -0.0, 12.2], [-2.01, 1.16, 15.32], [-4.03, -0.0, 16.59], [-4.03, -0.0, 19.38], [-2.01, 1.16, 20.65], [-4.03, -0.0, 23.77], [-4.03, 2.32, 25.03], [-4.03, 2.32, 27.82], [-4.03, -0.0, 29.09], [-2.01, 1.16, 32.21], [-4.02, 0.01, 33.44], [-3.99, 0.01, 36.21], [-2.02, 1.12, 37.62], [-6.03, 3.49, 6.87], [-6.03, 5.82, 8.14], [-6.04, 5.81, 10.93], [-6.04, 3.49, 12.2], [-4.03, 4.65, 15.32], [-6.04, 3.49, 16.59], [-6.04, 3.49, 19.38], [-4.03, 4.65, 20.65], [-6.04, 3.49, 23.77], [-6.04, 5.81, 25.03], [-6.04, 5.81, 27.82], [-6.04, 3.49, 29.09], [-4.03, 4.65, 32.21], [-6.04, 3.5, 33.44], [-6.04, 3.5, 36.21], [-4.05, 4.63, 37.53], [-8.05, -6.97, 6.87], [-8.05, -4.64, 8.14], [-8.05, -4.65, 10.93], [0.0, 0.0, 12.2], [-8.05, 4.65, 15.32], [0.0, 0.0, 16.59], [0.0, 0.0, 19.38], [-8.05, 4.65, 20.65], [0.0, 0.0, 23.77], [-8.05, -4.65, 25.03], [-8.05, -4.65, 27.82], [0.0, 0.0, 29.09], [-8.05, 4.65, 32.21], [-2.02, 10.45, 33.51], [-2.02, 10.42, 36.34], [-8.04, 4.64, 37.56], [-2.01, 3.49, 6.87], [-2.01, 5.82, 8.14], [-2.01, 5.81, 10.93], [-2.01, 3.49, 12.2], [-8.05, -2.32, 15.32], [-2.01, 3.49, 16.59], [-2.01, 3.49, 19.38], [-8.05, -2.32, 20.65], [-2.01, 3.49, 23.77], [-2.01, 5.81, 25.03], [-2.01, 5.81, 27.82], [-2.01, 3.49, 29.09], [-8.05, -2.32, 32.21], [-2.01, 3.48, 33.5], [-2.02, 3.44, 36.32], [-8.05, -2.36, 37.58], [-4.02, 6.98, 6.87], [-2.01, -1.16, 8.14], [-2.01, -1.16, 10.93], [-4.03, 6.97, 12.2], [-2.01, 8.14, 15.32], [-4.03, 6.97, 16.59], [-4.03, 6.97, 19.38], [-2.01, 8.14, 20.65], [-4.03, 6.97, 23.77], [-2.01, -1.16, 25.03], [-2.01, -1.16, 27.82], [-4.03, 6.97, 29.09], [-2.01, 8.14, 32.21], [-4.02, 6.97, 33.47], [-4.0, 6.95, 36.25], [-2.01, 8.08, 37.6], [-6.23, -2.95, 57.13], [-8.85, -2.27, 56.8], [-8.3, -4.73, 56.17], [-5.25, -2.49, 55.98], [-7.23, -0.27, 55.59], [-6.03, -2.29, 54.5], [-7.17, -1.13, 54.16], [-8.56, -1.92, 54.01], [-7.87, -4.46, 53.27], [-6.67, -0.27, 52.91], [-7.17, -3.73, 50.84], [-7.49, -0.85, 50.51], [-5.07, -1.88, 49.84], [-8.11, -4.13, 49.62], [-1.05, 4.13, 49.24], [-7.28, -4.32, 48.18], [-1.13, 4.96, 47.79], [-7.8, -1.25, 47.56], [-5.46, -2.17, 46.92], [-1.7, 4.1, 46.58], [-6.16, -2.89, 44.53], [-8.9, -2.31, 44.13], [-8.29, -4.74, 43.42], [-5.24, -2.51, 43.28], [-7.27, -0.31, 42.94], [-6.08, -2.33, 41.86], [-7.2, -1.14, 41.47], [-8.58, -1.93, 41.32], [-7.9, -4.51, 40.57], [-6.63, -0.24, 40.3], [-2.2, 0.53, 57.13], [-4.82, 1.22, 56.8], [-4.27, -1.24, 56.17], [-1.22, 1.0, 55.98], [-3.2, 3.22, 55.59], [-2.01, 1.2, 54.5], [-3.15, 2.36, 54.16], [-4.53, 1.57, 54.01], [-3.84, -0.97, 53.27], [-2.64, 3.22, 52.91], [-3.14, -0.25, 50.84], [-3.46, 2.64, 50.51], [-1.05, 1.61, 49.84], [-4.09, -0.64, 49.62], [-5.08, 0.65, 49.24], [-3.26, -0.83, 48.18], [-5.15, 1.48, 47.79], [-3.77, 2.24, 47.56], [-1.43, 1.32, 46.92], [-5.73, 0.62, 46.58], [-2.14, 0.61, 44.52], [-4.87, 1.19, 44.13], [-4.27, -1.25, 43.44], [-1.22, 0.98, 43.27], [-3.24, 3.17, 42.93], [-2.07, 1.15, 41.84], [-3.17, 2.36, 41.45], [-4.55, 1.58, 41.27], [-3.87, -1.0, 40.61], [-2.58, 3.26, 40.29], [-5.22, 4.02, 57.13], [-7.84, 4.71, 56.8], [-7.29, 2.25, 56.17], [-4.24, 4.48, 55.98], [-6.22, 6.7, 55.59], [-5.03, 4.68, 54.5], [-6.17, 5.85, 54.16], [-7.55, 5.06, 54.01], [-6.86, 2.51, 53.27], [-5.66, 6.7, 52.91], [-6.16, 3.24, 50.84], [-6.48, 6.13, 50.51], [-4.07, 5.1, 49.84], [-7.11, 2.84, 49.62], [-8.1, 4.13, 49.24], [-6.28, 2.66, 48.18], [-8.17, 4.96, 47.79], [-6.79, 5.72, 47.56], [-4.45, 4.8, 46.92], [-8.75, 4.1, 46.58], [-5.15, 4.08, 44.53], [-7.9, 4.67, 44.13], [-7.29, 2.24, 43.42], [-4.24, 4.46, 43.28], [-6.26, 6.66, 42.94], [-5.09, 4.63, 41.86], [-6.19, 5.84, 41.46], [-7.58, 5.06, 41.31], [-6.9, 2.48, 40.6], [-5.6, 6.73, 40.3], [-9.25, 0.53, 57.13], [-3.81, 8.19, 56.8], [-3.27, 5.73, 56.17], [-8.27, 1.0, 55.98], [-2.2, 10.19, 55.59], [-9.05, 1.2, 54.5], [-2.14, 9.33, 54.16], [-3.53, 8.54, 54.01], [-2.84, 6.0, 53.27], [-9.69, 3.22, 52.91], [-2.13, 6.73, 50.84], [-2.45, 9.61, 50.51], [-8.09, 1.61, 49.84], [-3.08, 6.33, 49.62], [-4.07, 7.62, 49.24], [-2.25, 6.14, 48.18], [-4.15, 8.45, 47.79], [-2.77, 9.21, 47.56], [-8.48, 1.32, 46.92], [-4.72, 7.59, 46.58], [-9.18, 0.61, 44.52], [-3.86, 8.16, 44.13], [-3.26, 5.72, 43.43], [-8.27, 0.98, 43.27], [-2.25, 10.15, 42.93], [-9.11, 1.16, 41.85], [-2.17, 9.33, 41.45], [-3.55, 8.55, 41.29], [-2.86, 5.96, 40.6], [-9.64, 3.26, 40.29]], "relaxed_positions_A": [[-6.03, -3.48, 6.87], [-6.03, -1.16, 8.14], [-6.04, -1.16, 10.93], [-6.04, -3.49, 12.2], [-4.03, -2.32, 15.32], [-6.04, -3.49, 16.59], [-6.04, -3.49, 19.38], [-4.03, -2.32, 20.65], [-6.04, -3.49, 23.77], [-6.04, -1.16, 25.03], [-6.04, -1.16, 27.82], [-6.04, -3.49, 29.09], [-4.03, -2.32, 32.21], [-6.04, -3.49, 33.47], [-6.06, -3.5, 36.25], [-4.03, -2.31, 37.44], [-8.05, 0.01, 6.87], [-8.05, 2.33, 8.14], [-8.05, 2.32, 10.93], [-8.05, 0.0, 12.2], [-6.04, 1.16, 15.32], [-8.05, 0.0, 16.59], [-8.05, 0.0, 19.38], [-6.04, 1.16, 20.65], [-8.05, 0.0, 23.77], [-8.05, 2.32, 25.03], [-8.05, 2.32, 27.82], [-8.05, 0.0, 29.09], [-6.04, 1.16, 32.21], [-8.06, -0.01, 33.49], [-8.06, -0.02, 36.29], [-6.01, 1.18, 37.47], [-4.02, 0.01, 6.87], [-4.02, 2.33, 8.14], [-4.03, 2.32, 10.93], [-4.03, 0.0, 12.2], [-2.01, 1.16, 15.32], [-4.03, 0.0, 16.59], [-4.03, 0.0, 19.38], [-2.01, 1.16, 20.65], [-4.03, 0.0, 23.77], [-4.03, 2.32, 25.03], [-4.03, 2.32, 27.82], [-4.03, 0.0, 29.09], [-2.01, 1.16, 32.21], [-4.02, 0.01, 33.45], [-3.99, 0.01, 36.21], [-2.03, 1.13, 37.59], [-6.03, 3.49, 6.87], [-6.03, 5.82, 8.14], [-6.04, 5.81, 10.93], [-6.04, 3.49, 12.2], [-4.03, 4.65, 15.32], [-6.04, 3.49, 16.59], [-6.04, 3.49, 19.38], [-4.03, 4.65, 20.65], [-6.04, 3.49, 23.77], [-6.04, 5.81, 25.03], [-6.04, 5.81, 27.82], [-6.04, 3.49, 29.09], [-4.03, 4.65, 32.21], [-6.04, 3.5, 33.45], [-6.04, 3.5, 36.21], [-4.05, 4.64, 37.53], [-8.05, -6.97, 6.87], [-8.05, -4.64, 8.14], [-8.05, -4.65, 10.93], [0.0, 0.0, 12.2], [-8.05, 4.65, 15.32], [0.0, 0.0, 16.59], [0.0, 0.0, 19.38], [-8.05, 4.65, 20.65], [0.0, 0.0, 23.77], [-8.05, -4.65, 25.03], [-8.05, -4.65, 27.82], [0.0, 0.0, 29.09], [-8.05, 4.65, 32.21], [-2.02, 10.45, 33.51], [-2.02, 10.44, 36.34], [-8.04, 4.65, 37.54], [-2.01, 3.49, 6.87], [-2.01, 5.82, 8.14], [-2.01, 5.81, 10.93], [-2.01, 3.49, 12.2], [-8.05, -2.32, 15.32], [-2.01, 3.49, 16.59], [-2.01, 3.49, 19.38], [-8.05, -2.32, 20.65], [-2.01, 3.49, 23.77], [-2.01, 5.81, 25.03], [-2.01, 5.81, 27.82], [-2.01, 3.49, 29.09], [-8.05, -2.32, 32.21], [-2.01, 3.48, 33.51], [-2.02, 3.46, 36.32], [-8.05, -2.35, 37.57], [-4.02, 6.98, 6.87], [-2.01, -1.16, 8.14], [-2.01, -1.16, 10.93], [-4.03, 6.97, 12.2], [-2.01, 8.14, 15.32], [-4.03, 6.97, 16.59], [-4.03, 6.97, 19.38], [-2.01, 8.14, 20.65], [-4.03, 6.97, 23.77], [-2.01, -1.16, 25.03], [-2.01, -1.16, 27.82], [-4.03, 6.97, 29.09], [-2.01, 8.14, 32.21], [-4.02, 6.97, 33.47], [-4.0, 6.95, 36.25], [-2.01, 8.09, 37.58], [-6.26, -2.95, 57.11], [-8.88, -2.26, 56.78], [-8.33, -4.72, 56.15], [-5.28, -2.48, 55.96], [-7.26, -0.26, 55.56], [-6.06, -2.28, 54.48], [-7.21, -1.12, 54.13], [-8.59, -1.91, 53.99], [-7.9, -4.45, 53.25], [-6.7, -0.26, 52.89], [-7.2, -3.73, 50.82], [-7.52, -0.84, 50.48], [-5.1, -1.87, 49.81], [-8.14, -4.12, 49.6], [-1.08, 4.14, 49.22], [-7.32, -4.31, 48.16], [-1.16, 4.97, 47.77], [-7.83, -1.24, 47.54], [-5.49, -2.17, 46.9], [-1.73, 4.11, 46.55], [-6.17, -2.9, 44.49], [-8.89, -2.29, 44.14], [-8.29, -4.73, 43.38], [-5.24, -2.51, 43.25], [-7.27, -0.31, 42.9], [-6.08, -2.33, 41.82], [-7.21, -1.14, 41.44], [-8.59, -1.93, 41.3], [-7.89, -4.48, 40.62], [-6.64, -0.25, 40.25], [-2.24, 0.54, 57.11], [-4.85, 1.23, 56.78], [-4.31, -1.23, 56.15], [-1.25, 1.0, 55.96], [-3.23, 3.22, 55.56], [-2.04, 1.2, 54.48], [-3.18, 2.37, 54.13], [-4.56, 1.58, 53.99], [-3.88, -0.97, 53.25], [-2.67, 3.22, 52.89], [-3.17, -0.24, 50.82], [-3.49, 2.65, 50.48], [-1.08, 1.62, 49.81], [-4.12, -0.64, 49.6], [-5.11, 0.65, 49.22], [-3.29, -0.82, 48.16], [-5.19, 1.48, 47.77], [-3.81, 2.24, 47.54], [-1.47, 1.32, 46.9], [-5.76, 0.62, 46.55], [-2.14, 0.6, 44.48], [-4.86, 1.2, 44.14], [-4.27, -1.25, 43.41], [-1.22, 0.99, 43.24], [-3.24, 3.17, 42.89], [-2.06, 1.16, 41.81], [-3.17, 2.36, 41.41], [-4.55, 1.58, 41.24], [-3.87, -0.98, 40.65], [-2.58, 3.25, 40.25], [-5.26, 4.03, 57.11], [-7.87, 4.71, 56.78], [-7.33, 2.25, 56.15], [-4.27, 4.49, 55.96], [-6.25, 6.71, 55.56], [-5.06, 4.69, 54.48], [-6.2, 5.85, 54.13], [-7.58, 5.06, 53.99], [-6.89, 2.52, 53.25], [-5.69, 6.71, 52.89], [-6.19, 3.24, 50.82], [-6.51, 6.13, 50.48], [-4.1, 5.1, 49.81], [-7.14, 2.85, 49.6], [-8.13, 4.14, 49.22], [-6.31, 2.66, 48.16], [-8.21, 4.97, 47.77], [-6.83, 5.73, 47.54], [-4.49, 4.81, 46.9], [-8.78, 4.11, 46.55], [-5.16, 4.07, 44.49], [-7.88, 4.68, 44.14], [-7.28, 2.24, 43.39], [-4.24, 4.46, 43.25], [-6.26, 6.66, 42.9], [-5.08, 4.64, 41.82], [-6.19, 5.84, 41.44], [-7.58, 5.05, 41.28], [-6.9, 2.5, 40.63], [-5.61, 6.72, 40.26], [-9.28, 0.54, 57.11], [-3.85, 8.2, 56.78], [-3.3, 5.74, 56.15], [-8.3, 1.0, 55.96], [-2.23, 10.2, 55.56], [-9.08, 1.2, 54.48], [-2.17, 9.34, 54.13], [-3.56, 8.55, 53.99], [-2.87, 6.01, 53.25], [-9.72, 3.22, 52.89], [-2.16, 6.73, 50.82], [-2.48, 9.62, 50.48], [-8.12, 1.62, 49.81], [-3.11, 6.34, 49.6], [-4.1, 7.63, 49.22], [-2.28, 6.15, 48.16], [-4.18, 8.46, 47.77], [-2.8, 9.22, 47.54], [-8.51, 1.32, 46.9], [-4.75, 7.6, 46.55], [-9.19, 0.6, 44.48], [-3.85, 8.17, 44.14], [-3.26, 5.73, 43.4], [-8.26, 0.99, 43.24], [-2.24, 10.15, 42.89], [-9.1, 1.16, 41.81], [-2.17, 9.33, 41.42], [-3.55, 8.54, 41.26], [-2.86, 5.98, 40.64], [-9.65, 3.25, 40.24]], "largest_force_eV_per_A": 0.046}, "run_times": ["structure search with the learned potential PET-MAD and D3 (232 atoms): 513 s on 16 vCPUs (AMD EPYC).", "r²SCAN+rVV10 potentials and edges of a bulk crystal in our DFT code, 2 runs (8 to 20 atoms): 7 to 14 s each on 16 vCPUs (AMD EPYC).", "HSE06 band edges of a bulk crystal in our DFT code, 2 runs (8 to 20 atoms): 10 to 12 s each on 16 vCPUs (AMD EPYC).", "r²SCAN+rVV10 relaxation of a slab in our DFT code, 3 runs (112 to 232 atoms): 97 to 1,924 s each on 16 vCPUs (AMD EPYC, Intel Xeon).", "r²SCAN+rVV10 single point of a slab in our DFT code, 3 runs (112 to 232 atoms): 38 to 289 s each on 16 vCPUs (AMD EPYC)."]}